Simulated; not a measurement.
{"formula": "K2TlAs", "space_group": "Pbcm", "property": "plasma frequency and Fermi velocity", "method": {"name": "r²SCAN+rVV10", "program": "The DFT code and BoltzTraP2 26.3.1", "known_error": "In our tests on 28 metals, its plasma frequencies missed the measured ones by 13% in the median and were mostly too high, most of all in the magnets Fe and FeSn, at 1.7 and 2.6 times the measured."}, "notes": ["BoltzTraP2 interpolated the bands from 1276 irreducible k-points. The sums over the Fermi surface are at 300 K, without spin–orbit coupling. The plasma frequency is Drude's, unscreened. All electrons are taken to have one mean free path λ, which isn't calculated. Correlations that make electrons heavier are left out."], "caution": "Some of these results are doubtful; see the notes after them.", "structure": {"cell": {"a": 6.662, "b": 12.43, "c": 6.215}, "sites": [["K", "4d", 0.0734, 0.1547, 0.25], ["K", "4d", 0.3211, 0.4755, 0.25], ["Tl", "4c", 0.5617, 0.25, 0], ["As", "4d", 0.1791, 0.8859, 0.25]], "relaxed_in": "r²SCAN+rVV10", "starting_structure": "a guess, made by putting other elements into another crystal's structure, and relaxing or resizing it with learned potentials"}, "values": {"plasma_frequency_eV": 0.57, "rms_fermi_velocity_1e5_m_per_s": 1.92, "resistivity_times_mean_free_path_1e-16_ohm_m2": 360, "lowest_plasma_frequency_eV": 0.26, "highest_plasma_frequency_eV": 0.84, "resistivity_times_mean_free_path_along_best_axis_1e-16_ohm_m2": 190, "resistivity_times_mean_free_path_along_worst_axis_1e-16_ohm_m2": 977}, "ground_state": {"method": "r²SCAN+rVV10", "program": "dft", "energy_above_hull_meV_per_atom": 0, "magnetic_order": "none"}, "notes_on_the_results": {"notes": ["The plasma frequency is 0.84 eV along c, 0.42 along b and 0.26 along a, with a root mean square of 0.57. On their own k-mesh, these sums have 0.11 states per eV and atom at the Fermi level.", "The resistivity times λ is 190 × 10⁻¹⁶ Ω m² along c, 488 along b and 977 along a, with a harmonic mean of 360.", "In this method it has few carriers, whose number rests on a slight overlap of the bands, so these figures are only rough.", "The remaining notes are on the crystal's structure and ground state.", "The ground state's bands, in r²SCAN+rVV10, touch or overlap only slightly, and that functional can close a real gap.", "Spin–orbit coupling takes the ground state's density of states at the Fermi level from 0.15 to 0.00 per eV per atom."]}, "run_times": {"this_property": ["r²SCAN+rVV10 single point with band energies, 9 runs (16 atoms, 100 k-points): from 23 s (bands at 36 k-points) to 2.3 min (bands at 1,276 k-points) on 16 vCPUs (Intel Xeon), summing to 7.7 min.", "BoltzTraP2, band interpolation and Boltzmann transport, 5 runs (16 atoms, 8 bands): from 2 s (36 irreducible k-points) to 9 s (1,276 irreducible k-points) on 4 vCPUs (AMD EPYC), summing to 19 s.", "Together these used 2.1 vCPU-hours."]}}